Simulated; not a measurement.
{"formula": "Sc6Co7Al16", "space_group": "Fm-3m", "property": "Bader charges", "method": {"name": "r²SCAN, with Bader's analysis of the density", "program": "our DFT code", "known_error": "In our tests on over 100 crystals, our DFT code's and VASP's mean charges of an element differed by 0.01 e in the median, and by about 0.3 e at most, in perchlorates, where our DFT code's match a calculation with all the electrons."}, "notes": ["Sites are numbered by element in the order of the structure's list, and are given only where an element's atoms differ by 0.05 e or more.", "A Bader charge is not an oxidation state: in a salt it's usually smaller, and in an alloy it also counts how the atoms share the space.", "Our own script averages the atoms' charges, and gives any maximum of the density on a bond between two like atoms of a non-metal or metalloid to those atoms.", "Electrons between the atoms, as in an electride, count as an atom's unless the density has a maximum there."], "values": {"mean_charges_e": {"Sc": 1.39, "Co": -3.69, "Al": 1.1}, "charges_of_unlike_sites_e": {"Co1": -3.79, "Co2": -3.68, "Al1": 1.23, "Al2": 0.96}, "mean_basin_volumes_Å3": {"Sc": 12.5, "Co": 27.3, "Al": 10.2}, "electrons_outside_the_atoms_per_formula_unit": 0.02}, "structure": {"cell": {"a": 11.983}, "sites": [["Sc", "24e", 0.2936, 0, 0], ["Co", "4a", 0, 0, 0], ["Co", "24d", 0, 0.25, 0.25], ["Al", "32f", 0.1189, 0.1189, 0.1189], ["Al", "32f", 0.3327, 0.3327, 0.3327]], "relaxed_in": "r²SCAN", "starting_structure": "a guess, made by putting other elements into another crystal's structure, and relaxing or resizing it with learned potentials"}, "ground_state": {"method": "r²SCAN", "program": "our DFT code", "energy_above_hull_meV_per_atom": 0, "magnetic_order": "none"}, "notes_on_the_results": {"notes": ["The density has maxima away from the nuclei, whose 0.02 electrons per formula unit belong to no atom."]}, "run_times": {"this_property": ["Our DFT code, r²SCAN single point with Bader charges (29 atoms, 6×6×6 k-mesh): 18 s on 16 vCPUs (AMD EPYC)."]}}